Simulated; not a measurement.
{"property": "nucleation of a metal on a surface: a small cluster, flat against heaped", "metal": "Ag", "atoms": 3, "substrate": "bare monoclinic HfO₂(-111)", "series": ["Ag clusters on bare monoclinic HfO₂(-111), by the number of atoms", "Clusters of 3 atoms on bare monoclinic HfO₂(-111), by the metal", "Clusters of 3 Ag atoms, by the substrate"], "slab": "The slab was cut from the bulk crystal, with 3 trilayers, of which the lowest is held. Its back is bare and relaxed. Its cell has 108 atoms.", "method": "Plane-wave PAW DFT, with a dipole correction, a 2×2 k-mesh and 0.03 eV of Gaussian smearing, from which the energies are extrapolated to none. r²SCAN+rVV10 (cutoff 570 eV) chose the structures. PBEsol (510 eV) and rev-vdW-DF2 (510 eV) relaxed those again wherever they give a value, with no wider search. All are on r²SCAN+rVV10's lattice. In the DFT code each final energy had a search for lower electronic states with collinear spins, which doesn't try every magnetic order. There is no spin–orbit, zero-point or thermal term, and no vibrations were calculated. The free atom is in each method's lowest state, which needn't be the real atom's.", "search": "The learned potentials PET-MAD-S v1.6.0 and PET-OMat-S v1.0.0 (with D3) and a third one relaxed 370 random, grown and altered starts, and any that split or came within 4.3 Å of its periodic image was dropped. r²SCAN+rVV10 at 450 eV on a 1×1 k-mesh shifted off Γ began to relax 19 of their low structures, and went on with 8, of which 4 had the full settings. A potential also chose some of the relaxations' steps, but every structure here ends on DFT's own forces (at most 0.06 eV/Å, or 0.08 in the other relaxed methods).", "definitions": "A cluster is heaped if an atom sits on top of others, or stands over 1.2 Å above one and clearly further from the slab, so an upright one counts. Any other is called flat, and can be tilted, puckered or even three-dimensional. Either may be a saddle. One under which a bond of the slab has parted counts apart, as reacted. Reactions, alloying and defects weren't searched for. But for their difference, the energies are of the lower of flat and heaped, and a positive binding is a gain.", "known_errors": "This method missed our own marks against measurements. In r²SCAN+rVV10, dimers' binding on metals had a median error of 47% (0.09 eV; always guessing the measured median gives 34%), too strong in 6 of 14, with the right sign in 10 of 11 changes over 0.1 eV. Lone atoms' binding, nearly all on metals, had a median error of 26% (0.53 eV; always guessing the measured median gives 15%), too strong in 21 of 26, with the right sign in 48 of 62 changes over 0.1 eV. Whether the flat cluster of six is the lower gave the observed wetting in 50 of 59 pairs, and wrongly said 'wets' in 9 and 'does not wet' in 0, while guessing that metals alone are wetted gets 50. No nitride, silica or passivated face was among these. A search of twice the effort from another seed, on 25 random pairs of this sort, ended over 0.1 eV lower for 8 of 129 structures and as much higher for 1 (by at most 1.2 eV, or 11% of that one's binding against free atoms). It found 6 forms that the first hadn't, and missed 3. With a denser mesh (and a metal one layer thicker) or a wider sheet, the binding per atom of 12 clusters of four against free atoms moved by at most 0.09 eV (2%). Heaped less flat moved by at most 0.11 eV (10% of its mean size), but for one case whose new search missed the lowest heap, by 2.0 eV.", "energies_eV": {"heaped less flat, for the whole cluster (positive if flat is lower)": {"r²SCAN+rVV10": 0.32, "PBEsol": 0.2, "rev-vdW-DF2": 0.13}, "binding per atom, against lone adatoms": {"r²SCAN+rVV10": 0.82, "PBEsol": 0.92, "rev-vdW-DF2": 0.82}, "binding of the last atom, against a lone adatom": {"r²SCAN+rVV10": 0.76, "PBEsol": 0.86, "rev-vdW-DF2": 0.66}, "energy per atom over the bulk metal": {"r²SCAN+rVV10": 1.37, "PBEsol": 1.4, "rev-vdW-DF2": 1.26}, "binding per atom, against free atoms": {"r²SCAN+rVV10": 1.8, "PBEsol": 1.68, "rev-vdW-DF2": 1.51}}, "agreement_on_the_sign": {"heaped less flat, for the whole cluster (positive if flat is lower)": "all 3 methods agree", "binding per atom, against lone adatoms": "all 3 methods agree"}, "structures_in_r²SCAN+rVV10": {"surface_cell_ang": [[11.87, 0.0], [-4.94, 11.03]], "flat": {"shape": "planar", "raised_atoms": 0, "distances_between_neighbours_ang": [2.67, 2.71, 2.74], "each_atom's_nearest_in_the_slab_ang": ["O 2.56, O 2.63", "O 2.61", "O 2.33, O 2.64"], "heights_over_the_clean_slab's_highest_atom_but_H_ang": [1.25, 1.4, 1.18], "largest_move_of_a_slab_atom_but_H_ang": 0.3, "bader_charge_e": 0.11, "atoms'_Hirshfeld_moments_muB": [0.1, 0.3, 0.1], "moment_of_the_cell_muB": 1.0, "highest_filled_and_lowest_empty_level_on_the_mesh_from_the_vacuum_eV": [-4.06, -3.34], "binding_within_the_cluster_lifted_off_and_frozen_eV": 2.84, "binding_of_that_frozen_cluster_to_the_slab_eV": 2.56, "distance_to_its_periodic_image_ang": 9.6, "atoms_from_its_middle_ang": ["Ag -0.81 -1.36 -0.03", "Ag 1.56 0.01 0.12", "Ag -0.75 1.35 -0.10"], "nearest_slab_atoms_ang": ["O -0.57 3.36 -1.25", "O -1.47 -1.32 -2.49", "O 2.48 -1.26 -1.96", "O -1.14 -3.67 -1.24", "O -0.68 1.05 -2.72", "Hf 0.51 -0.74 -2.70", "Hf 3.58 0.74 -2.13", "Hf -2.67 0.45 -2.47", "O -3.24 2.54 -1.83", "Hf 0.60 2.68 -2.77", "Hf -2.74 -2.96 -2.22", "O 2.44 2.67 -1.76"]}, "heaped": {"shape": "planar", "raised_atoms": 1, "distances_between_neighbours_ang": [2.61, 2.7, 2.72], "each_atom's_nearest_in_the_slab_ang": ["Hf 2.93, O 3.01, O 3.28", "O 2.17", "O 4.50"], "heights_over_the_clean_slab's_highest_atom_but_H_ang": [1.4, 1.33, 3.53], "largest_move_of_a_slab_atom_but_H_ang": 0.24, "bader_charge_e": 0.09, "atoms'_Hirshfeld_moments_muB": [-0.3, -0.1, -0.3], "moment_of_the_cell_muB": -1.0, "highest_filled_and_lowest_empty_level_on_the_mesh_from_the_vacuum_eV": [-4.09, -3.32], "binding_within_the_cluster_lifted_off_and_frozen_eV": 2.86, "binding_of_that_frozen_cluster_to_the_slab_eV": 2.21, "distance_to_its_periodic_image_ang": 10.4, "atoms_from_its_middle_ang": ["Ag 0.29 1.39 -0.69", "Ag -0.68 -1.15 -0.76", "Ag 0.39 -0.25 1.45"], "nearest_slab_atoms_ang": ["O -1.69 -2.56 -2.06", "O -1.97 -0.05 -3.07", "Hf -0.01 0.49 -3.47", "O 1.96 0.00 -2.77", "O -1.23 2.29 -3.46"]}}, "lone_adatom": {"binding_against_the_free_atom_eV": {"r²SCAN+rVV10": 0.98, "PBEsol": 0.77, "rev-vdW-DF2": 0.69}, "in_r²SCAN+rVV10": {"each_atom's_nearest_in_the_slab_ang": ["O 2.28"], "heights_over_the_clean_slab's_highest_atom_but_H_ang": [1.15], "largest_move_of_a_slab_atom_but_H_ang": 0.22, "bader_charge_e": 0.05, "atoms'_Hirshfeld_moments_muB": [0.6], "moment_of_the_cell_muB": 1.0, "highest_filled_and_lowest_empty_level_on_the_mesh_from_the_vacuum_eV": [-4.56, -3.37]}}, "free_atom's_unpaired_electrons": {"r²SCAN+rVV10": 1.0, "PBEsol": 1.0, "rev-vdW-DF2": 1.0, "HSE06+D3(BJ)": 1.0}, "bulk_metal_cohesive_energy_eV": {"r²SCAN+rVV10": 3.17, "PBEsol": 3.09, "rev-vdW-DF2": 2.77}, "clean_slab_in_r²SCAN+rVV10": {"band_edges_from_the_vacuum_on_a_2x2_mesh_through_Gamma_eV": [-6.84, -2.35]}, "other_runs": "Those of the lone adatom, the clean slab and the other references are in this pair's record of two atoms, and each smaller cluster's in its own.", "run_times": ["relaxations with a learned potential, and not DFT, 4 runs (111 atoms): 1 to 19 s each on one shared H100.", "search for a cluster's structures on the learned potential PET-MAD-S v1.6.0 (111 atoms): 539 s on 8 vCPUs (Intel Xeon).", "search for a cluster's structures on the learned potential PET-OMat-S v1.0.0 (111 atoms): 399 s on 8 vCPUs (Intel Xeon).", "r²SCAN+rVV10 points of a first look at a cluster, in the DFT code, 9 runs (111 atoms): 203 to 273 s each on 8 vCPUs (AMD EPYC).", "r²SCAN+rVV10 points of a first look at a cluster (first steps chosen on PET-MAD-S v1.6.0, corrected to them), in the DFT code, 5 runs (111 atoms): 226 to 446 s each on 8 vCPUs (AMD EPYC).", "r²SCAN+rVV10 points of a first look at a cluster (first steps chosen on PET-OMat-S v1.0.0, corrected to them), in the DFT code, 5 runs (111 atoms): 231 to 414 s each on 8 vCPUs (AMD EPYC).", "r²SCAN+rVV10 points that relax a cluster (first steps chosen on PET-MAD-S v1.6.0, corrected to them), in the DFT code, 3 runs (111 atoms): 305 to 741 s each on 8 vCPUs (AMD EPYC).", "r²SCAN+rVV10 points that relax a cluster (first steps chosen on PET-OMat-S v1.0.0, corrected to them), in the DFT code, 2 runs (111 atoms): 341 to 510 s each on 8 vCPUs (AMD EPYC).", "r²SCAN+rVV10 points that relax a cluster, in the DFT code, 3 runs (111 atoms): 114 to 234 s each on 8 vCPUs (AMD EPYC, Intel Xeon).", "r²SCAN+rVV10 points that relax a cluster, with the search for lower states (first steps chosen on PET-MAD-S v1.6.0, corrected to them), in the DFT code, 2 runs (111 atoms): 837 to 1,023 s each on 16 vCPUs (AMD EPYC).", "r²SCAN+rVV10 points that relax a cluster, with the search for lower states (first steps chosen on PET-OMat-S v1.0.0, corrected to them), in the DFT code (111 atoms): 710 s on 16 vCPUs (AMD EPYC).", "r²SCAN+rVV10 points that relax a cluster, with the search for lower states, in the DFT code (111 atoms): 3,311 s on 16 vCPUs (AMD EPYC).", "PBEsol points that relax a cluster, with the search for lower states (first steps chosen on PET-OMat-S v1.0.0, corrected to them), in the DFT code (111 atoms): 384 s on 16 vCPUs (AMD EPYC).", "rev-vdW-DF2 points that relax a cluster, with the search for lower states (first steps chosen on PET-OMat-S v1.0.0, corrected to them), in the DFT code (111 atoms): 859 s on 16 vCPUs (AMD EPYC).", "r²SCAN+rVV10 single points of a cluster lifted off its slab, with the search for lower states, in the DFT code, 2 runs (3 atoms): 67 to 94 s each on 8 vCPUs (AMD EPYC).", "PBEsol points that relax a cluster, with the search for lower states (first steps chosen on PET-MAD-S v1.6.0, corrected to them), in the DFT code (111 atoms): 662 s on 16 vCPUs (AMD EPYC).", "rev-vdW-DF2 points that relax a cluster, with the search for lower states (first steps chosen on PET-MAD-S v1.6.0, corrected to them), in the DFT code (111 atoms): 489 s on 16 vCPUs (AMD EPYC)."]}